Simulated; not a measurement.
{"series": "Core-level shifts of the host's atoms around a guest on a site of O next to a vacancy of O in bixbyite Sc₂O₃", "what_changes": "the guest and the charge, and with them at times the shape or the kind of site", "about": "These values are gathered from the members' own records, and the series may have further members that aren't given here. A pair of members is compared in the methods that have both. The methods disagree on it if two put it in opposite orders, each by more than any stated margin, and it's otherwise too close to tell if one is within that margin. Signs are counted likewise. A percentage is null where the mean size is within the margin. Agreement between methods doesn't show that they're right.", "quantities": [{"quantity": "the Sc 2p shift of the defect's own Sc, or else of the one whose bonds it changes most, or if our count of bonds finds none, of the one within 5.5 Å that has the largest initial-state shift, against its own site in the perfect crystal (or, if it's on none, the mean of the sites), in eV", "methods_and_checks": ["Each is a ΔSCF shift in VASP, with a whole core hole, on r²SCAN's structure in a cell of 160 sites, and is positive for a higher binding energy. A small v is a vacancy. This method missed its lab check: r²SCAN's shifts of hosts' atoms were a mean 56% off those measured for the same bonds at surfaces, at interfaces and in films, mostly too large at charged defects and too small at neutral ones, and its shifts of guests were 89% off. That of Si–H in silicon had the wrong sign, and no metal's line was checked."], "members": [{"member": "F_O–v_O(+1)", "note": "The Sc is on or near a site of its own, 2.0 Å from the nearest part of the defect, and has 4 O at 2.03 to 2.15 Å and 1 F at 2.27 Å. With the hole the lowest empty level lies only 0.03 eV in PBEsol above the highest filled one, at this k-point. So some charge may have fallen towards that hole, or another final state may lie close by, and this shift is less sure.", "r²SCAN": -0.5, "HSE06": -0.73, "PBEsol": -0.34}, {"member": "F_O–v_O(-1)", "note": "The Sc is on or near a site of its own, 2.0 Å from the nearest part of the defect, and has 4 O at 2.05 to 2.22 Å and 1 F at 2.55 Å.", "r²SCAN": -2.72, "HSE06": -3.29, "PBEsol": -2.32}, {"member": "F_O–v_O(-3)", "note": "The Sc is on or near a site of its own, 2.0 Å from the nearest part of the defect, and has 4 O at 2.06 to 2.19 Å and 1 F at 2.53 Å. With the hole the lowest empty level lies only 0.13 eV in r²SCAN and 0.10 eV in PBEsol above the highest filled one, at this k-point. So some charge may have fallen towards that hole, or another final state may lie close by, and this shift is less sure.", "r²SCAN": -3.19, "HSE06": -3.63, "PBEsol": -2.87}, {"member": "N_O–v_O(+1)", "note": "The Sc is on or near a site of its own, 2.0 Å from the nearest part of the defect, and has 1 N at 1.99 Å and 4 O at 2.02 to 2.14 Å.", "r²SCAN": -0.82, "HSE06": -0.91, "PBEsol": -0.76}, {"member": "N_O–v_O(-1)", "note": "The Sc is on or near a site of its own, 2.1 Å from the nearest part of the defect, and has 1 N at 2.10 Å and 4 O at 2.12 to 2.20 Å.", "r²SCAN": -1.71, "HSE06": -1.98, "PBEsol": -1.51}], "agreement": {"margin": 0.1, "all methods": {"on_each_member's_sign": {"agree": 5, "disagree": 0}, "on_each_pair's_order": {"agree": 10, "disagree": 0}}, "HSE06 against r²SCAN": {"on_each_member's_sign": {"agree": 5, "disagree": 0}, "on_each_pair's_order": {"agree": 10, "disagree": 0}, "mean_difference": -0.32, "mean_absolute_difference_as_percent_of_the_mean_size": 17.9, "mean_absolute_difference_in_changes_between_members_as_percent_of_their_mean_size": 16.1}, "PBEsol against r²SCAN": {"on_each_member's_sign": {"agree": 5, "disagree": 0}, "on_each_pair's_order": {"agree": 10, "disagree": 0}, "mean_difference": 0.228, "mean_absolute_difference_as_percent_of_the_mean_size": 12.8, "mean_absolute_difference_in_changes_between_members_as_percent_of_their_mean_size": 11.5}}}, {"quantity": "the O 1s shift of any O that is bonded to H, or else of the defect's own O, or else of the one whose bonds it changes most, or if our count of bonds finds none, of the one within 5.5 Å that has the largest initial-state shift, against its own site in the perfect crystal (or, if it's on none, the mean of the sites), in eV", "methods_and_checks": ["Each is a ΔSCF shift in VASP, with a whole core hole, on r²SCAN's structure in a cell of 160 sites, and is positive for a higher binding energy. A small v is a vacancy. This method missed its lab check: r²SCAN's shifts of hosts' atoms were a mean 56% off those measured for the same bonds at surfaces, at interfaces and in films, mostly too large at charged defects and too small at neutral ones, and its shifts of guests were 89% off. That of Si–H in silicon had the wrong sign, and no metal's line was checked."], "members": [{"member": "F_O–v_O(+1)", "note": "The O is on or near a site of its own, 2.6 Å from the nearest part of the defect, and has 4 Sc at 2.10 to 2.18 Å and 1 F at 2.71 Å. It was chosen for its initial-state shift.", "r²SCAN": 0.34, "HSE06": 0.35, "PBEsol": 0.35}, {"member": "F_O–v_O(-1)", "note": "The O is on or near a site of its own, 4.6 Å from the nearest part of the defect, and has 4 Sc at 2.03 to 2.12 Å. It was chosen for its initial-state shift.", "r²SCAN": -0.46, "HSE06": -0.54, "PBEsol": -0.38}, {"member": "F_O–v_O(-3)", "note": "The O is on or near a site of its own, 5.5 Å from the nearest part of the defect, and has 4 Sc at 2.04 to 2.41 Å. It was chosen for its initial-state shift.", "r²SCAN": -0.93, "HSE06": -1.01, "PBEsol": -0.89}, {"member": "N_O–v_O(+1)", "note": "The O is on or near a site of its own, 4.3 Å from the nearest part of the defect, and has 4 Sc at 1.97 to 2.21 Å. It was chosen for its initial-state shift.", "r²SCAN": 0.57, "HSE06": 0.59, "PBEsol": 0.56}, {"member": "N_O–v_O(-1)", "note": "The O is on or near a site of its own, 2.8 Å from the nearest part of the defect, and has 4 Sc at 2.06 to 2.17 Å. It was chosen for its initial-state shift.", "r²SCAN": -0.39, "HSE06": -0.43, "PBEsol": -0.36}], "agreement": {"margin": 0.1, "all methods": {"on_each_member's_sign": {"agree": 5, "disagree": 0}, "on_each_pair's_order": {"agree": 9, "disagree": 0, "too_close_to_tell": 1}}, "HSE06 against r²SCAN": {"on_each_member's_sign": {"agree": 5, "disagree": 0}, "on_each_pair's_order": {"agree": 9, "disagree": 0, "too_close_to_tell": 1}, "mean_difference": -0.034, "mean_absolute_difference_as_percent_of_the_mean_size": 8.6, "mean_absolute_difference_in_changes_between_members_as_percent_of_their_mean_size": 7.6}, "PBEsol against r²SCAN": {"on_each_member's_sign": {"agree": 5, "disagree": 0}, "on_each_pair's_order": {"agree": 9, "disagree": 0, "too_close_to_tell": 1}, "mean_difference": 0.03, "mean_absolute_difference_as_percent_of_the_mean_size": 6.3, "mean_absolute_difference_in_changes_between_members_as_percent_of_their_mean_size": 5.5}}}]}